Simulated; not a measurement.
{"formula": "Y2AuSn2", "space_group": "C2/m", "property": "orbital make-up of the electronic states", "method": {"name": "r²SCAN, with Löwdin's projections of the states", "program": "our DFT code", "known_error": "In our tests on 61 crystals, our DFT code and VASP agreed within 0.05 eV on a centre and 1 point on a share nine times in ten, but another choice of orbitals often changes a share by 10 to 60% of itself, and typically moves a centre by 0.1 eV, or by 0.3 for an early metal's d and 0.7 for a metal's p."}, "notes": ["Our DFT code projects the states on free atoms' orbitals, made orthogonal by Löwdin's method, and our own script averages over energy, so counts and shares are approximate.", "A shell's centre is the mean energy of the middle 80% of its filled states, over all its element's atoms, and its marks are the means around their 10% and 90% points. Its count includes its share of the bonds, so a formally empty shell has one too.", "Energies are from the Fermi level, and states are counted down to −12 eV, or −17 for Y 4d, Sn 5s and Sn 5p. A shell may have gaps between its marks, so its centre is a mean and needn't be a level. Weight in a distant band can pull a mark far out, and the centre too.", "Densities of states are of both spins, and are converged to about 5%, except beside narrow peaks and in dips. Those at the Fermi level are averaged over about 0.1 eV, so beside a steep edge they take in its tail.", "The rest of the states lies in shells that aren't named, such as most elements' outer s, or in no orbital, as between the atoms. Most metals' empty p shells aren't projected on, so their neighbours' counts and shares take in part of that weight.", "The d shell of Y is wide enough to take in part of the neighbours' states, so its weight in the filled states and at the Fermi level can be too high.", "These states are calculated without spin–orbit coupling, which would split Au 5d and Sn 5p."], "caution": "The crystal's structure or ground state is in some doubt; see the notes after the results.", "values": {"filled_shells": {"Y 4d": {"electrons_per_atom": 2.1, "centre_eV": -2.12, "lower_mark_eV": -6.7, "upper_mark_eV": -0.2}, "Au 5d": {"electrons_per_atom": 9.6, "centre_eV": -5.3, "lower_mark_eV": -6.1, "upper_mark_eV": -4.1}, "Sn 5s": {"electrons_per_atom": 1.4, "centre_eV": -7.83, "lower_mark_eV": -9.6, "upper_mark_eV": -3.5}, "Sn 5p": {"electrons_per_atom": 3.0, "centre_eV": -2.83, "lower_mark_eV": -6.1, "upper_mark_eV": -0.9}}, "states_at_the_fermi_level_per_eV_per_atom": 0.63, "mean_states_per_eV_per_atom_in_ranges_from_the_fermi_level": {"−1.5 to 0 eV": 0.49, "−0.3 to 0 eV": 0.63, "0 to 0.3 eV": 0.51, "0 to 1.5 eV": 0.47}, "shares_at_the_fermi_level_percent": {"Y 4d": 65, "Sn 5p": 20, "Au 5d": 4, "Sn 5s": 2, "the rest": 9}, "states_at_the_fermi_level_per_eV_per_atom_of_its_element": {"Y 4d": 1.02, "Au 5d": 0.11, "Sn 5s": 0.026, "Sn 5p": 0.32}}, "structure": {"cell": {"a": 11.235, "b": 4.498, "c": 10.992, "beta": 115.98}, "sites": [["Y", "4i", -0.0025, 0, 0.3234], ["Y", "4i", 0.1812, 0, 0.1116], ["Au", "4i", 0.294, 0, 0.6721], ["Sn", "4i", 0.352, 0, 0.4393], ["Sn", "4i", 0.4556, 0, 0.1092]], "relaxed_in": "r²SCAN", "starting_structure": "a guess, made by putting other elements into a known structure and scaling its cell"}, "ground_state": {"method": "r²SCAN", "program": "our DFT code", "energy_above_hull_meV_per_atom": 98, "magnetic_order": "ferromagnetic", "kind_of_order_is_decided_in_this_method": false}, "notes_on_the_results": {"notes": ["Within 1.5 eV of the Fermi level the density of states, per eV and atom and averaged over about 0.1 eV, is highest (0.81) at the lower end of that range. Within 1.5 eV of the Fermi level it is lowest (0.35) at −0.70 eV.", "The remaining notes are on the crystal's structure and ground state.", "The magnetic order is undecided, since the lowest states are too close to rank with confidence. DFT often gives a metal weak moments that the real one lacks, so this one's may not be real."]}, "run_times": {"this_property": ["Our DFT code, r²SCAN single point with density of states (10 atoms, 9×9×9 k-mesh, 16×16×16 k-mesh for the density of states, spin-polarised): 5.0 min on 16 vCPUs (AMD EPYC)."]}}